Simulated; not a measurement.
{"property": "how strain changes a point defect's energies", "host": "α-quartz", "formula": "SiO2", "defect": "P on a site of O", "symbol": "P_O", "method": "Plane-wave PAW DFT, in a supercell of 144 sites with one k-point away from Γ, Gaussian smearing of 0.01 eV and no symmetry, at 0 K and without vibrations, dispersion or spin–orbit coupling. Each charge starts from its own lowest site, structure and spin, which a search of many sites, rebonded shapes and random moves had found in r²SCAN and HSE06, without strain. HSE06 relaxed the atoms to 0.005 eV/Å without strain, and to 0.01 at each strain of the series. DD-r²SCAN and r²SCAN each moved the atoms again, without strain. Each method has its own lattice and elastic constants, and its cutoff's middle is 510 eV in HSE06, 570 eV in DD-r²SCAN and 570 eV in r²SCAN. DD-r²SCAN is a dielectric-dependent global hybrid on r²SCAN, whose 41.7% of exact exchange is the inverse of r²SCAN's optical permittivity. G₀W₀ gives only the slope of the host's gap, on r²SCAN's orbitals and lattice and among 4×4×2 k-points, and warned that its gap or screening isn't converged. Each relaxed cell was searched for lower electronic states, with an open shell's net spin held. A strained one starts from the unstrained structure and magnetic order, so another form may come lower under strain. Dipoles come from the stress less the perfect supercell's, averaged over the defect's own symmetry. Charged formation energies have Kumagai and Oba's correction, with r²SCAN's static permittivity and its slope in the strain. Their dipoles take the band edge's own slope, in place of the program's estimated offset.", "known_error": "Against measurements, and as a share of their mean size, HSE06 missed the volumes of 12 dopants in Si, Ge, GaAs and diamond by 20% on average, the pressure shifts of 16 levels in Si, Ge, GaAs and InP by 19%, and the traceless dipoles of 6 defects in Si and diamond by 26%, with every clear sign right. Most of those levels' shifts are largely the band's own. No other host was checked, and so no oxide or nitride.", "definitions": "Strain and stress are positive in tension. The conventional cell's a lies along x and its b in the plane of x and y, and tensors are listed as xx, yy, zz, yz, xz and xy. The elastic dipole is minus the formation energy's slope in the strain, with the atoms' chemical potentials fixed. The relaxation volume is that energy's slope in the pressure, where 1 Å³ is 6.24 meV/GPa. It's the crystal's change of volume at a fixed number of sites. An atom's listed neighbours are only its nearest, and may leave out bonds that are over about a tenth longer. A charged defect's values depend on where its electrons go, and have the Fermi level tied to the valence band's top unless they name the conduction band. Where a strain splits either edge, dipoles and slopes take its mean, while the series takes the highest valence state and the lowest conduction one. Under biaxial strain the crystal is a film on the named plane with a free face, and under uniaxial stress a bar along the named direction with free sides, both by linear elasticity. Slopes are for the printed orientation under each equivalent plane or direction. The series takes at each sign the one that lowers the energy most, as if the defect could turn. Each charge is oriented and turned by itself, so the difference of two charges' printed slopes needn't be a level's. The values hold only for the printed form and its copies under the host's symmetry. Any form on an unlike site or along an unlike bond wasn't strained, though it can lie close in energy and have slopes of the other sign.", "notes": ["In this host relaxation volumes, and the slopes that follow from them, can depend on the supercell's size. In r²SCAN a larger supercell changed 5 of 14 tested states' relaxation volumes in this host by 12 to 26%.", "A charged state's volume from the pressure series' energies is rough in this host. A level that involves a strongly relaxed state can depend on the cell. ", "At the charge +1: Another spin lay close in the search, so the spin is uncertain.", "By the search it can also take the charge +2, +4 and +5, at which it wasn't strained.", "All the methods share a supercell and k-point that needn't have the host's symmetry. Where an unpaired electron has nearly equal orbitals to choose from, that can pick one or turn the dipole."], "host_crystal": {"space_group": "P3_221", "a_b_c_Å": {"HSE06": [4.982, 4.982, 5.467], "DD-r²SCAN": [4.904, 4.904, 5.392], "r²SCAN": [4.919, 4.919, 5.416]}, "volume_per_atom_Å3": {"HSE06": 13.06, "DD-r²SCAN": 12.48, "r²SCAN": 12.61}, "bulk_modulus_GPa": {"HSE06": 32, "DD-r²SCAN": 36, "r²SCAN": 38}, "elastic_constants_in_HSE06_GPa": {"C11": 87, "C12": -3, "C13": 7, "C14": 20, "C24": -20, "C33": 94, "C44": 55, "C56": 20, "C66": 45}, "band_gap_eV": {"HSE06": 7.7, "DD-r²SCAN": 10.63, "r²SCAN": 6.61}, "gap_under_pressure_meV_per_GPa": {"HSE06": 105.0, "DD-r²SCAN": 129.0, "r²SCAN": 93.1, "G₀W₀": 77.2}, "dipole_to_add_per_unit_charge_for_the_conduction_band_in_HSE06_eV": [3.5, 3.5, 3.0, 0.0, 0.0, 0.0]}, "states": [{"charge": 1, "net_spin_μB": 2, "structure_in_HSE06": {"point_group_within_0.04_Å": "1", "in_words": "One P has 2 Si at 2.23 to 2.25 Å, and lies 0.57 Å from a site of O, which in the perfect crystal has 2 neighbours at a mean 1.61 Å. The host's other largest moves are O by 0.62 Å, O by 0.49 Å, O by 0.49 Å and Si by 0.44 Å. The largest moments, in μB, are 1.45 on P, 0.10 on Si and 0.10 on Si.", "nearest_atoms_Å": ["P 0.00 0.00 0.00", "Si -1.86 0.89 0.85", "Si 1.36 1.12 -1.40", "O 1.45 0.07 -2.58", "O -2.56 -0.38 1.48", "O -4.06 -0.36 3.58"]}, "Bader_charges_and_volumes_in_HSE06": "P -0.65 e and 29.0 Å³; the perfect host's O -1.68 e and 18.2 Å³; the perfect host's Si +3.35 e and 2.7 Å³", "elastic_dipole_eV": {"HSE06": [9.2, -1.1, 4.8, 2.1, -4.0, -0.9], "DD-r²SCAN": [9.6, -0.5, 5.5, 1.8, -4.5, -1.1], "r²SCAN": [9.0, -0.3, 5.5, 1.5, -4.4, -0.8]}, "relaxation_volume_Å3": {"HSE06": 21.3, "DD-r²SCAN": 21.5, "r²SCAN": 19.7}, "relaxation_volume_with_the_Fermi_level_at_the_conduction_band_Å3": {"HSE06": 38.1, "DD-r²SCAN": 42.2, "r²SCAN": 34.6}, "slopes_of_the_formation_energy": {"meV_per_%_of_biaxial_strain": {"(0 0 1)": {"HSE06": -74, "DD-r²SCAN": -83, "r²SCAN": -75}}, "meV_per_%_of_strain_under_uniaxial_stress": {"[1 0 0]": {"HSE06": -81, "DD-r²SCAN": -86, "r²SCAN": -80}, "[1 1 0]": {"HSE06": -17, "DD-r²SCAN": -15, "r²SCAN": -12}, "[0 1 0]": {"HSE06": -8, "DD-r²SCAN": -5, "r²SCAN": -2}}}}, {"charge": 0, "net_spin_μB": 1, "structure_in_HSE06": {"point_group_within_0.04_Å": "1", "in_words": "One P lies between the sites, with 2 Si at 2.17 to 2.18 Å. A site of O, which in the perfect crystal has 2 neighbours at a mean 1.61 Å, is empty, with 2 Si at 1.84 to 1.86 Å from its middle. The host's other largest moves are O by 0.61 Å, O by 0.44 Å and O by 0.41 Å. The largest moments, in μB, are 0.72 on P.", "nearest_atoms_Å": ["P 0.10 -0.34 0.12", "Si 1.16 0.86 -1.36", "Si -1.76 0.64 0.66", "O 1.33 -0.14 -2.62", "O -2.59 -0.56 1.33", "O -4.09 -0.57 3.44"]}, "Bader_charges_and_volumes_in_HSE06": "P -1.23 e and 30.9 Å³", "elastic_dipole_eV": {"HSE06": [8.6, 1.4, 4.2, 1.5, -2.9, -0.8], "DD-r²SCAN": [9.9, 2.4, 5.3, 1.1, -3.1, -1.1], "r²SCAN": [9.6, 2.6, 5.3, 0.7, -3.0, -1.0]}, "relaxation_volume_Å3": {"HSE06": 23.9, "DD-r²SCAN": 26.4, "r²SCAN": 24.8}, "slopes_of_the_formation_energy": {"meV_per_%_of_biaxial_strain": {"(0 0 1)": {"HSE06": -94, "DD-r²SCAN": -115, "r²SCAN": -110}}, "meV_per_%_of_strain_under_uniaxial_stress": {"[1 0 0]": {"HSE06": -77, "DD-r²SCAN": -87, "r²SCAN": -84}, "[1 1 0]": {"HSE06": -31, "DD-r²SCAN": -30, "r²SCAN": -26}, "[0 1 0]": {"HSE06": -27, "DD-r²SCAN": -29, "r²SCAN": -28}}}}, {"charge": -1, "net_spin_μB": 0, "structure_in_HSE06": {"point_group_within_0.1_Å": "1", "in_words": "One P lies between the sites, with 2 Si at 2.10 to 2.11 Å. A site of O, which in the perfect crystal has 2 neighbours at a mean 1.61 Å, is empty, with 2 Si at 1.75 to 1.76 Å from its middle. The host's other largest moves are O by 0.63 Å, O by 0.46 Å, O by 0.45 Å and O by 0.32 Å.", "nearest_atoms_Å": ["P 0.12 -0.34 0.15", "Si 1.11 0.81 -1.31", "Si -1.68 0.63 0.61", "O 2.63 1.11 -0.75", "O 1.34 -0.09 -2.68", "O -2.61 -0.52 1.31", "O -4.10 -0.58 3.43"]}, "Bader_charges_and_volumes_in_HSE06": "P -1.85 e and 34.0 Å³", "elastic_dipole_eV": {"HSE06": [9.5, 2.9, 4.6, 3.1, -3.1, -0.9], "DD-r²SCAN": [10.8, 4.2, 5.7, 2.7, -3.1, -1.3], "r²SCAN": [10.4, 4.4, 5.7, 2.3, -3.1, -1.2]}, "relaxation_volume_Å3": {"HSE06": 28.6, "DD-r²SCAN": 31.2, "r²SCAN": 29.2}, "relaxation_volume_with_the_Fermi_level_at_the_conduction_band_Å3": {"HSE06": 11.8, "DD-r²SCAN": 10.5, "r²SCAN": 14.3}, "slopes_of_the_formation_energy": {"meV_per_%_of_biaxial_strain": {"(0 0 1)": {"HSE06": -117, "DD-r²SCAN": -141, "r²SCAN": -135}}, "meV_per_%_of_strain_under_uniaxial_stress": {"[1 0 0]": {"HSE06": -79, "DD-r²SCAN": -87, "r²SCAN": -84}, "[1 1 0]": {"HSE06": -46, "DD-r²SCAN": -46, "r²SCAN": -40}, "[0 1 0]": {"HSE06": -43, "DD-r²SCAN": -48, "r²SCAN": -45}}}}], "levels": [{"transition": "(+1/0)", "above_the_valence_band_eV": {"HSE06": 2.23, "DD-r²SCAN": 3.99, "r²SCAN": 1.44}, "growth_of_its_distance_from_the_valence_band_meV_per_GPa": {"HSE06": 16, "DD-r²SCAN": 30, "r²SCAN": 32}, "growth_of_its_distance_from_the_conduction_band_meV_per_GPa": {"HSE06": 89, "DD-r²SCAN": 99, "r²SCAN": 61}}, {"transition": "(0/-1)", "above_the_valence_band_eV": {"HSE06": 4.88, "DD-r²SCAN": 6.76, "r²SCAN": 4.07}, "growth_of_its_distance_from_the_valence_band_meV_per_GPa": {"HSE06": 30, "DD-r²SCAN": 30, "r²SCAN": 27}, "growth_of_its_distance_from_the_conduction_band_meV_per_GPa": {"HSE06": 75, "DD-r²SCAN": 99, "r²SCAN": 66}}], "agreement_of_the_methods": "Each of the defect's volumes and slopes has 3 methods. Of the 20 that aren't close to zero, they agree on every sign, and their range is a median 12% of the largest size. They agree on the order of the charges' volumes.", "series_in_HSE06": {"hydrostatic_pressure": {"volume_change_%": [-1.5, 0.0, 1.5], "pressure_GPa": [0.52, 0.0, -0.45], "band_gap_eV": [7.754, 7.702, 7.649], "charge_+1": {"change_in_formation_energy_meV": [64, 0, -59], "the_same_at_the_conduction_band_meV": [116, 0, -112], "mean_distance_from_P_to_its_2_nearest_Si_Å": [2.232, 2.238, 2.243]}, "charge_0": {"change_in_formation_energy_meV": [74, 0, -68], "mean_distance_from_P_to_its_2_nearest_Si_Å": [2.172, 2.176, 2.18]}, "charge_-1": {"change_in_formation_energy_meV": [88, 0, -86], "mean_distance_from_P_to_its_2_nearest_Si_Å": [2.1, 2.103, 2.106]}, "(+1/0)_above_the_valence_band_eV": [2.236, 2.226, 2.216], "(0/-1)_above_the_valence_band_eV": [4.897, 4.884, 4.866]}, "biaxial_strain_on_(0 0 1)": {"strain_%": [-2.0, -1.0, 0.0, 1.0, 2.0], "stress_GPa": [-1.82, -0.88, 0.0, 0.78, 1.53], "volume_change_per_unit_strain": 1.85, "band_gap_eV": [7.834, 7.768, 7.702, 7.633, 7.55], "rise_of_the_valence_top_beyond_its_mean_slope_meV": [-1, -1, 0, 4, 21], "charge_+1": {"change_in_formation_energy_meV": [147, 73, 0, -70, -125], "the_same_at_the_conduction_band_meV": [279, 139, 0, -139, -277], "mean_distance_from_P_to_its_2_nearest_Si_Å": [2.223, 2.23, 2.238, 2.245, 2.251]}, "charge_0": {"change_in_formation_energy_meV": [202, 98, 0, -90, -168], "mean_distance_from_P_to_its_2_nearest_Si_Å": [2.164, 2.17, 2.176, 2.182, 2.187]}, "charge_-1": {"change_in_formation_energy_meV": [243, 119, 0, -117, -245], "mean_distance_from_P_to_its_2_nearest_Si_Å": [2.095, 2.099, 2.103, 2.107, 2.111]}, "(+1/0)_above_the_valence_band_eV": [2.281, 2.25, 2.226, 2.206, 2.183], "(0/-1)_above_the_valence_band_eV": [4.924, 4.905, 4.884, 4.856, 4.807]}, "uniaxial_stress_along_[1 0 0]_unless_another_is_named": {"strain_%": [-1.0, 0.0, 1.0], "stress_GPa": [-0.8, 0.0, 0.8], "volume_change_per_unit_strain": 0.89, "band_gap_eV": [7.733, 7.702, 7.657], "rise_of_the_valence_top_beyond_its_mean_slope_meV": [0, 0, 13], "charge_+1": {"direction": ["[0 1 0]", null, "[1 0 0]"], "change_in_formation_energy_meV": [7, 0, -69], "the_same_at_the_conduction_band_meV": [38, 0, -115], "mean_distance_from_P_to_its_2_nearest_Si_Å": [2.235, 2.238, 2.243]}, "charge_0": {"direction": ["[0 1 0]", null, "[1 0 0]"], "change_in_formation_energy_meV": [28, 0, -77], "mean_distance_from_P_to_its_2_nearest_Si_Å": [2.174, 2.176, 2.18]}, "charge_-1": {"direction": ["[0 1 0]", null, "[1 0 0]"], "change_in_formation_energy_meV": [44, 0, -92], "mean_distance_from_P_to_its_2_nearest_Si_Å": [2.101, 2.103, 2.106]}, "(+1/0)_above_the_valence_band_eV": [2.247, 2.226, 2.218], "(0/-1)_above_the_valence_band_eV": [4.899, 4.884, 4.869]}}, "run_times": ["HSE06 relaxation and search for lower states of the perfect supercell, in the DFT code (144 atoms): 24 s on one H200.", "HSE06 relaxation and search for lower states, in the DFT code, 3 runs (144 atoms): 22 to 32 s each on one H200.", "HSE06 relaxations and searches for lower states under strain of the perfect supercell, in the DFT code (144 atoms): 37 s on one H100.", "HSE06 relaxations and searches for lower states under strain of the perfect supercell, in the DFT code, 3 runs (144 atoms): 38 to 68 s each on one H200.", "HSE06 relaxations and searches for lower states under strain, in the DFT code, 3 runs (144 atoms): 117 to 148 s each on one H200.", "DD-r²SCAN relaxation and search for lower states of the perfect supercell, in the DFT code (144 atoms): 47 s on one H200.", "DD-r²SCAN relaxation and search for lower states, in the DFT code, 3 runs (144 atoms): 33 to 37 s each on one H200.", "r²SCAN relaxation and search for lower states of the perfect supercell, in the DFT code (144 atoms): 97 s on 8 vCPUs (AMD EPYC).", "r²SCAN relaxation and search for lower states, in the DFT code, 3 runs (144 atoms): 120 to 274 s each on 8 vCPUs (AMD EPYC, Intel Xeon)."]}